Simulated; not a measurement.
{"series": "Core-level shifts of the host's atoms around a guest on a site of O next to a vacancy of O in Hf₀.₅Zr₀.₅O₂ in hafnia's polar orthorhombic form, with Hf and Zr in alternate (001) planes", "what_changes": "the guest and the charge, and with them at times the shape or the kind of site", "about": "These values are gathered from the members' own records, and the series may have further members that aren't given here. A pair of members is compared in the methods that have both. The methods disagree on it if two put it in opposite orders, each by more than any stated margin, and it's otherwise too close to tell if one is within that margin. Signs are counted likewise. A percentage is null where the mean size is within the margin. Agreement between methods doesn't show that they're right.", "quantities": [{"quantity": "the Hf 4f shift of the defect's own Hf, or else of the one whose bonds it changes most, or if our count of bonds finds none, of the one within 5.5 Å that has the largest initial-state shift, against its own site in the perfect crystal (or, if it's on none, the mean of the sites), in eV", "methods_and_checks": ["Each is a ΔSCF shift in VASP, with a whole core hole, on r²SCAN's structure in a cell of 144 sites, and is positive for a higher binding energy. A small v is a vacancy. This method missed its lab check: r²SCAN's shifts of hosts' atoms were a mean 56% off those measured for the same bonds at surfaces, at interfaces and in films, mostly too large at charged defects and too small at neutral ones, and its shifts of guests were 89% off. That of Si–H in silicon had the wrong sign, and no metal's line was checked. In our tests on a few gas molecules, this PAW file for Hf, with its frozen core, made Hf 4f shifts from the HfO₂ molecule's line about 0.3 eV (19%) larger than all-electron ΔSCF's in PySCF."], "members": [{"member": "C_O–v_O(+2)", "note": "The Hf is on or near a site of its own, 2.2 Å from the nearest part of the defect, and has 5 O at 2.07 to 2.14 Å and 1 C at 2.17 Å. The empty site of O is of kind 3 of 4, which has 2 Hf at 2.04 to 2.14 Å and 1 Zr at 2.17 Å in the perfect crystal. The empty site of O is of kind 4 of 4, which has 2 Zr at 2.03 to 2.16 Å and 1 Hf at 2.13 Å in the perfect crystal. Another Hf's initial-state shift in r²SCAN is the other way, +0.33 eV against this one's -0.19.", "r²SCAN": -0.41, "HSE06": -0.41, "PBEsol": -0.35}, {"member": "F_O–v_O(+1)", "note": "The Hf is on or near a site of its own, 2.0 Å from the nearest part of the defect, and has 5 O at 2.09 to 2.15 Å and 1 F at 2.15 Å. The empty site of O is of kind 1 of 4, which has 2 Hf at 2.12 to 2.24 Å and 2 Zr at 2.15 to 2.26 Å in the perfect crystal. The site of O that holds F is of kind 3 of 4, which has 2 Hf at 2.04 to 2.13 Å and 1 Zr at 2.17 Å in the perfect crystal.", "r²SCAN": -0.09, "HSE06": -0.1, "PBEsol": 0.0}, {"member": "N_O–v_O(+3)", "note": "The Hf is on or near a site of its own, 2.2 Å from the nearest part of the defect, and has 5 O at 2.05 to 2.10 Å and 1 N at 2.17 Å. The empty site of O is of kind 3 of 4, which has 2 Hf at 2.04 to 2.14 Å and 1 Zr at 2.17 Å in the perfect crystal. The empty site of O is of kind 4 of 4, which has 2 Zr at 2.03 to 2.16 Å and 1 Hf at 2.13 Å in the perfect crystal.", "r²SCAN": 0.27, "HSE06": 0.31, "PBEsol": 0.27}, {"member": "N_O–v_O(-1)", "note": "The Hf is on or near a site of its own, 2.1 Å from the nearest part of the defect, and has 5 O at 2.07 to 2.23 Å and 1 N at 2.13 Å. The empty site of O is of kind 1 of 4, which has 2 Hf at 2.12 to 2.24 Å and 2 Zr at 2.15 to 2.26 Å in the perfect crystal. The site of O that holds N is of kind 2 of 4, which has 2 Hf at 2.13 to 2.25 Å and 2 Zr at 2.13 to 2.26 Å in the perfect crystal.", "r²SCAN": -1.0, "HSE06": -1.04, "PBEsol": -0.88}], "agreement": {"margin": 0.1, "all methods": {"on_each_member's_sign": {"agree": 3, "disagree": 0, "too_close_to_tell": 1}, "on_each_pair's_order": {"agree": 6, "disagree": 0}}, "HSE06 against r²SCAN": {"on_each_member's_sign": {"agree": 3, "disagree": 0, "too_close_to_tell": 1}, "on_each_pair's_order": {"agree": 6, "disagree": 0}, "mean_difference": -0.0025, "mean_absolute_difference_as_percent_of_the_mean_size": 5.1, "mean_absolute_difference_in_changes_between_members_as_percent_of_their_mean_size": 6.1}, "PBEsol against r²SCAN": {"on_each_member's_sign": {"agree": 3, "disagree": 0, "too_close_to_tell": 1}, "on_each_pair's_order": {"agree": 6, "disagree": 0}, "mean_difference": 0.0675, "mean_absolute_difference_as_percent_of_the_mean_size": 15.3, "mean_absolute_difference_in_changes_between_members_as_percent_of_their_mean_size": 9.4}}}, {"quantity": "the O 1s shift of any O that is bonded to H, or else of the defect's own O, or else of the one whose bonds it changes most, or if our count of bonds finds none, of the one within 5.5 Å that has the largest initial-state shift, against its own site in the perfect crystal (or, if it's on none, the mean of the sites), in eV", "methods_and_checks": ["Each is a ΔSCF shift in VASP, with a whole core hole, on r²SCAN's structure in a cell of 144 sites, and is positive for a higher binding energy. A small v is a vacancy. This method missed its lab check: r²SCAN's shifts of hosts' atoms were a mean 56% off those measured for the same bonds at surfaces, at interfaces and in films, mostly too large at charged defects and too small at neutral ones, and its shifts of guests were 89% off. That of Si–H in silicon had the wrong sign, and no metal's line was checked."], "members": [{"member": "C_O–v_O(+2)", "note": "The O is on or near a site of its own, 1.6 Å from the nearest part of the defect, and has 1 C at 1.57 Å, 1 Hf at 2.13 Å and 2 Zr at 2.14 to 2.21 Å. The empty site of O is of kind 3 of 4, which has 2 Hf at 2.04 to 2.14 Å and 1 Zr at 2.17 Å in the perfect crystal. The empty site of O is of kind 4 of 4, which has 2 Zr at 2.03 to 2.16 Å and 1 Hf at 2.13 Å in the perfect crystal.", "r²SCAN": 1.76, "HSE06": 1.77, "PBEsol": 1.79}, {"member": "C_O–v_O(-2)", "note": "The O is on or near a site of its own, 2.9 Å from the nearest part of the defect, and has 1 Hf at 2.10 Å and 2 Zr at 2.12 Å. It was chosen for its initial-state shift. The empty site of O is of kind 2 of 4, which has 2 Hf at 2.13 to 2.25 Å and 2 Zr at 2.13 to 2.26 Å in the perfect crystal. The site of O that holds C is of kind 1 of 4, which has 2 Hf at 2.12 to 2.24 Å and 2 Zr at 2.15 to 2.26 Å in the perfect crystal.", "r²SCAN": -0.55, "HSE06": -0.57, "PBEsol": -0.51}, {"member": "C_O–v_O(0)", "note": "The O is on or near a site of its own, 2.6 Å from the nearest part of the defect, and has 2 Hf at 2.09 to 2.15 Å and 1 Zr at 2.10 Å. It was chosen for its initial-state shift. The empty site of O is of kind 4 of 4, which has 2 Zr at 2.03 to 2.16 Å and 1 Hf at 2.13 Å in the perfect crystal. The site of O that holds C is of kind 4 of 4, which has 2 Zr at 2.04 to 2.16 Å and 1 Hf at 2.13 Å in the perfect crystal. Another O's initial-state shift in r²SCAN is the other way, -0.17 eV against this one's +0.31.", "r²SCAN": 0.25, "HSE06": 0.26, "PBEsol": 0.23}, {"member": "F_O–v_O(+1)", "note": "The O is on or near a site of its own, 2.7 Å from the nearest part of the defect, and has 2 Hf at 2.11 to 2.15 Å and 2 Zr at 2.18 to 2.23 Å. It was chosen for its initial-state shift. The empty site of O is of kind 1 of 4, which has 2 Hf at 2.12 to 2.24 Å and 2 Zr at 2.15 to 2.26 Å in the perfect crystal. The site of O that holds F is of kind 3 of 4, which has 2 Hf at 2.04 to 2.13 Å and 1 Zr at 2.17 Å in the perfect crystal.", "r²SCAN": 0.35, "HSE06": 0.36, "PBEsol": 0.37}, {"member": "F_O–v_O(-3)", "note": "The O is on or near a site of its own, 5.4 Å from the nearest part of the defect, and has 2 Hf at 2.06 to 2.17 Å and 2 Zr at 2.16 to 2.77 Å. The empty site of O is of kind 3 of 4, which has 2 Hf at 2.04 to 2.13 Å and 1 Zr at 2.17 Å in the perfect crystal. The site of O that holds F is of kind 4 of 4, which has 2 Zr at 2.04 to 2.16 Å and 1 Hf at 2.13 Å in the perfect crystal.", "r²SCAN": -0.86, "HSE06": -0.9, "PBEsol": -0.85}, {"member": "N_O–v_O(+1)", "note": "The O is on or near a site of its own, 4.3 Å from the nearest part of the defect, and has 2 Hf at 2.04 to 2.15 Å and 2 Zr at 2.20 to 2.33 Å. It was chosen for its initial-state shift. The empty site of O is of kind 3 of 4, which has 2 Hf at 2.04 to 2.13 Å and 1 Zr at 2.17 Å in the perfect crystal. The site of O that holds N is of kind 2 of 4, which has 2 Hf at 2.13 to 2.25 Å and 2 Zr at 2.13 to 2.26 Å in the perfect crystal.", "r²SCAN": 0.55, "HSE06": 0.57, "PBEsol": 0.54}, {"member": "N_O–v_O(+3)", "note": "The O is on or near a site of its own, 1.5 Å from the nearest part of the defect, and has 1 N at 1.51 Å, 1 Hf at 2.15 Å and 2 Zr at 2.18 to 2.23 Å. The empty site of O is of kind 3 of 4, which has 2 Hf at 2.04 to 2.14 Å and 1 Zr at 2.17 Å in the perfect crystal. The empty site of O is of kind 4 of 4, which has 2 Zr at 2.03 to 2.16 Å and 1 Hf at 2.13 Å in the perfect crystal.", "r²SCAN": 2.68, "HSE06": 2.72, "PBEsol": 2.66}, {"member": "N_O–v_O(-1)", "note": "The O is on or near a site of its own, 4.3 Å from the nearest part of the defect, and has 2 Zr at 2.10 to 2.15 Å and 1 Hf at 2.12 Å. It was chosen for its initial-state shift. The empty site of O is of kind 1 of 4, which has 2 Hf at 2.12 to 2.24 Å and 2 Zr at 2.15 to 2.26 Å in the perfect crystal. The site of O that holds N is of kind 2 of 4, which has 2 Hf at 2.13 to 2.25 Å and 2 Zr at 2.13 to 2.26 Å in the perfect crystal.", "r²SCAN": -0.3, "HSE06": -0.31, "PBEsol": -0.29}], "agreement": {"margin": 0.1, "all methods": {"on_each_member's_sign": {"agree": 8, "disagree": 0}, "on_each_pair's_order": {"agree": 27, "disagree": 0, "too_close_to_tell": 1}}, "HSE06 against r²SCAN": {"on_each_member's_sign": {"agree": 8, "disagree": 0}, "on_each_pair's_order": {"agree": 27, "disagree": 0, "too_close_to_tell": 1}, "mean_difference": 0.0025, "mean_absolute_difference_as_percent_of_the_mean_size": 2.2, "mean_absolute_difference_in_changes_between_members_as_percent_of_their_mean_size": 2.1}, "PBEsol against r²SCAN": {"on_each_member's_sign": {"agree": 8, "disagree": 0}, "on_each_pair's_order": {"agree": 27, "disagree": 0, "too_close_to_tell": 1}, "mean_difference": 0.0075, "mean_absolute_difference_as_percent_of_the_mean_size": 2.2, "mean_absolute_difference_in_changes_between_members_as_percent_of_their_mean_size": 1.9}}}, {"quantity": "the Zr 3d shift of the defect's own Zr, or else of the one whose bonds it changes most, or if our count of bonds finds none, of the one within 5.5 Å that has the largest initial-state shift, against its own site in the perfect crystal (or, if it's on none, the mean of the sites), in eV", "methods_and_checks": ["Each is a ΔSCF shift in VASP, with a whole core hole, on r²SCAN's structure in a cell of 144 sites, and is positive for a higher binding energy. A small v is a vacancy. This method missed its lab check: r²SCAN's shifts of hosts' atoms were a mean 56% off those measured for the same bonds at surfaces, at interfaces and in films, mostly too large at charged defects and too small at neutral ones, and its shifts of guests were 89% off. That of Si–H in silicon had the wrong sign, and no metal's line was checked."], "members": [{"member": "C_O–v_O(-2)", "note": "The Zr is on or near a site of its own, 2.1 Å from the nearest part of the defect, and has 1 C at 2.10 Å and 5 O at 2.12 to 2.27 Å. The empty site of O is of kind 2 of 4, which has 2 Hf at 2.13 to 2.25 Å and 2 Zr at 2.13 to 2.26 Å in the perfect crystal. The site of O that holds C is of kind 1 of 4, which has 2 Hf at 2.12 to 2.24 Å and 2 Zr at 2.15 to 2.26 Å in the perfect crystal.", "r²SCAN": -2.19, "HSE06": -2.35, "PBEsol": -2.0}, {"member": "C_O–v_O(0)", "note": "The Zr is on or near a site of its own, 2.1 Å from the nearest part of the defect, and has 1 C at 2.11 Å and 5 O at 2.12 to 2.22 Å. The empty site of O is of kind 4 of 4, which has 2 Zr at 2.03 to 2.16 Å and 1 Hf at 2.13 Å in the perfect crystal. The site of O that holds C is of kind 4 of 4, which has 2 Zr at 2.04 to 2.16 Å and 1 Hf at 2.13 Å in the perfect crystal.", "r²SCAN": -0.97, "HSE06": -1.03, "PBEsol": -0.89}, {"member": "F_O–v_O(-3)", "note": "The Zr is on or near a site of its own, 1.7 Å from the nearest part of the defect, and has 5 O at 2.21 to 2.75 Å, 1 F at 2.23 Å and 1 Zr at 3.04 Å. The empty site of O is of kind 3 of 4, which has 2 Hf at 2.04 to 2.13 Å and 1 Zr at 2.17 Å in the perfect crystal. The site of O that holds F is of kind 4 of 4, which has 2 Zr at 2.04 to 2.16 Å and 1 Hf at 2.13 Å in the perfect crystal. With the hole the far atoms feel only part of the charge that they do of a hole in the perfect crystal (75% in PBEsol). So some charge may have fallen towards that hole, or another final state may lie close by, and this shift is less sure.", "r²SCAN": -3.52, "HSE06": -3.86, "PBEsol": -3.09}, {"member": "N_O–v_O(+1)", "note": "The Zr is on or near a site of its own, 2.1 Å from the nearest part of the defect, and has 5 O at 2.06 to 2.17 Å and 1 N at 2.13 Å. The empty site of O is of kind 3 of 4, which has 2 Hf at 2.04 to 2.13 Å and 1 Zr at 2.17 Å in the perfect crystal. The site of O that holds N is of kind 2 of 4, which has 2 Hf at 2.13 to 2.25 Å and 2 Zr at 2.13 to 2.26 Å in the perfect crystal. Another Zr's initial-state shift in r²SCAN is the other way, +0.29 eV against this one's -0.17.", "r²SCAN": -0.28, "HSE06": -0.28, "PBEsol": -0.24}], "agreement": {"margin": 0.1, "all methods": {"on_each_member's_sign": {"agree": 4, "disagree": 0}, "on_each_pair's_order": {"agree": 6, "disagree": 0}}, "HSE06 against r²SCAN": {"on_each_member's_sign": {"agree": 4, "disagree": 0}, "on_each_pair's_order": {"agree": 6, "disagree": 0}, "mean_difference": -0.14, "mean_absolute_difference_as_percent_of_the_mean_size": 8.0, "mean_absolute_difference_in_changes_between_members_as_percent_of_their_mean_size": 10.2}, "PBEsol against r²SCAN": {"on_each_member's_sign": {"agree": 4, "disagree": 0}, "on_each_pair's_order": {"agree": 6, "disagree": 0}, "mean_difference": 0.185, "mean_absolute_difference_as_percent_of_the_mean_size": 10.6, "mean_absolute_difference_in_changes_between_members_as_percent_of_their_mean_size": 11.7}}}]}